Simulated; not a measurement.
{"reaction": "Cu(acac)2 + H → Cu(CH3C(O)CHC(CH2)O)(acac) + H2", "what": "Abstraction in the gas: H takes H from C.", "abbreviations": {"acac": "acetylacetonate, C5H7O2"}, "about": "One reaction of two uncharged molecules in the gas. The first is a precursor for atomic layer or chemical vapour deposition, a fragment of one or the product of its earlier exchanges, and the other a co-reactant, etchant, by-product or radical that it may meet. Such reactions run where doses overlap, and are only analogues of those on a surface. The reaction was listed by rule, so the same pair may react faster in another way, and its molecules may never have been made. Each is taken as a monomer, though some, such as BH3 and many of Al's, dimerise. Formulas show which atoms are joined, and no multiple bonds.", "method": {"program": "PySCF 2.15.1, in Gaussian basis sets with density fitting. Elements beyond Kr have scalar-relativistic core potentials, and lighter ones no relativity.", "search": "The learned potential OrbMol-v2 searched each molecule's shapes, conformers and spins. It sought the path from random guesses with the bonds half made, and by drawing the free molecules together, and followed each saddle down on both sides. Isomers of one complex are taken to interconvert freely.", "structures": "The lowest few forms of each molecule and the lowest path's saddles were relaxed in ωB97X-D3(BJ), in def2-TZVP with def2-SVP on C and H. So were that path's intermediates, and the reactants' complex and the deepest one where the potential binds them by over 34 kJ/mol, in one whole spin. That functional also gave the harmonic vibrations (by finite differences), the dipoles, the Mayer bond orders and the Hirshfeld charges, whose free atoms are spherical, spin-restricted Hartree–Fock ones.", "energies": "Single points on those structures in def2-TZVPD, with no counterpoise correction. ωB97M-V is the main method, and each molecule has the spin that is lowest in it. Open shells are unrestricted, and so is a singlet saddle, pair's complex or molecule with a partly filled d shell, where ωB97X-D3(BJ) finds that lower. Those states were tested for stability only in that functional, from which the others start. The d⁰ molecules of Cr, Ru and Os were tested too, unless a doubt says otherwise, but are taken as open shells only where all four functionals prefer that by 8 kJ/mol or more, since exact exchange favours it. Other singlet molecules are restricted and untested. r²SCAN has no exact exchange, and usually puts barriers too low. Spin–orbit coupling is left out, but for the levels of free O, OH and halogen atoms, which are from separate first-order PBE0 runs in our DFT code.", "thermal_terms": "Ideal gases at 1 bar, of rigid rotors with unscaled harmonic vibrations, each in one conformer. The entropy of modes under about 100 cm⁻¹ is damped by Grimme's formula. All the methods share these terms.", "rates": "Transition-state theory from the free reactants over each saddle, with Eckart's tunnelling. That is in series with their meeting, as hard spheres 5 Å across, and with the products' parting, by detailed balance with such a meeting (or for a single product, with its falling apart at kT/h). They're forward rates, in the limit of high pressure, with any complex in a steady state. An error of 10 kJ/mol changes one eightfold at 300 °C. The shared entropies' error can be tenfold too, and isn't in the spread."}, "known_errors": ["Against measurements on small molecules, ωB97M-V missed three of our five marks. Its reaction enthalpies are off by 7 kJ/mol on average (8%) in 27 cases with no transition metal, which passed, and by 20 (24%) in 14 with one, which missed. Its 16 rates of abstraction are off threefold on average, which passed. Its 12 other rates are off twentyfold, and their changes between like cases by 106%, which missed. The worst are its only two of transition metals: Ti(NMe2)4 with NH3 is ten million times too slow, for no known reason, and Fe(CO)4 with H2, which changes spin, 20,000 times too fast. Its 20 activation energies are off by 7 kJ/mol (42%), which missed. In that order CCSD(T), which lacks that Ti case, is off by 6%, 16%, elevenfold, eightfold and 21%. Four more cases have no calculated rate. Nearly all the rates are of silanes and germanes, and none is of Mo, W, Ru, Rh or Ir, nor of an exchange between centres, a silylation, an addition to an oxo or a transfer of O.", "In 47 random cases with a rate, most of them small, a separate search from other random starts gave one over ten times higher in 1 (2%), by 300,000 times, and over ten times lower in 2.", "DFT refines only the potential's lowest saddle for a stage, unless that fails. "], "molecules": {"Cu(acac)2": {"spin": "doublet", "reacting_bonds": ["C–H 1.10 Å, order 0.95"], "charges_e": ["Cu +0.65", "C -0.11"], "dipole_D": 0.0, "symmetry_number": 4}, "H": {"spin": "doublet", "dipole_D": 0.0, "symmetry_number": 1}, "Cu(CH3C(O)CHC(CH2)O)(acac)": {"spin": "triplet", "other_spins_over_it_kJ_mol": {"singlet, as one determinant that mixes spins (⟨S²⟩ is 1.02 in ωB97M-V), so the pure spin's gap can be twice this": {"ωB97M-V": 1.7, "PW6B95-D3(BJ)": 2.4, "PBE0-D3(BJ)": 1.9, "r²SCAN-D4": 2.9}}, "charges_e": ["Cu +0.65"], "dipole_D": 0.5, "symmetry_number": 1}, "H2": {"spin": "singlet", "reacting_bonds": ["H–H 0.76 Å, order 1.00"], "dipole_D": 0.0, "symmetry_number": 2}}, "reaction_enthalpy_at_298_K_kJ_mol": {"ωB97M-V": -35.2, "PW6B95-D3(BJ)": -42.9, "PBE0-D3(BJ)": -34.9, "r²SCAN-D4": -56.4, "range": "21.5 kJ/mol, 51% of their mean size", "signs": "agree"}, "of_which_zero_point_kJ_mol": -8.4, "reaction_entropy_at_298_K_J_mol_K": 21.9, "ωB97M-V_reaction_free_energy_at_1_bar_kJ_mol": {"100 °C": -43.6, "200 °C": -46.3, "300 °C": -49.2, "400 °C": -52.2}, "paths": [{"whole_spin": "triplet", "tries": 336, "path": "The lowest found. A lower one may exist.", "stages": [{"saddle_between": "the reactants' complex and the products' complex, by descents on the potential, whose saddle is like this one", "imaginary_mode_cm-1": "1487i", "enthalpy_over_the_free_reactants_at_298_K_kJ_mol": {"ωB97M-V": 29.6, "PW6B95-D3(BJ)": 19.0, "PBE0-D3(BJ)": 15.0, "r²SCAN-D4": -2.9, "range": "32.5 kJ/mol, 195% of their mean size", "signs": "differ"}, "of_which_zero_point_kJ_mol": -6.5, "entropy_at_298_K_J_mol_K": -85.9, "parting": ["C–H 1.32 Å, order 0.51"], "forming": ["H–H 0.96 Å, order 0.49"], "charge_on_the_first_reactants_atoms_e": 0.01, "spin_on_them": 1.55, "structure_Å": "Cu 0.00 0.00 0.00; C 1.74 -1.10 3.66; H 2.23 -0.13 3.84; H 1.43 -1.62 4.57; H 2.76 -1.83 3.24; C 0.79 -1.10 2.53; O 1.02 -0.24 1.62; C -0.26 -2.05 2.52; H -0.34 -2.72 3.37; C -1.19 -2.16 1.48; C -2.27 -3.21 1.55; H -2.21 -3.82 2.46; H -2.20 -3.86 0.67; H -3.25 -2.71 1.51; O -1.21 -1.44 0.43; C -1.71 1.01 -3.73; H -2.74 1.13 -3.37; H -1.64 0.00 -4.18; H -1.49 1.77 -4.49; C -0.77 1.08 -2.54; O -0.99 0.21 -1.64; C 0.24 2.05 -2.51; H 0.32 2.74 -3.36; C 1.15 2.19 -1.45; C 2.20 3.27 -1.51; H 2.09 3.92 -0.63; H 2.15 3.87 -2.43; H 3.20 2.80 -1.43; O 1.18 1.46 -0.41; H 3.51 -2.35 2.95"}], "lowest_complexes_found": [{"what": "the reactants' complex", "enthalpy_over_the_free_reactants_at_298_K_kJ_mol": {"ωB97M-V": 0.5, "PW6B95-D3(BJ)": -1.3, "PBE0-D3(BJ)": -1.3, "r²SCAN-D4": -1.9, "range": "2.4 kJ/mol, of values near zero", "signs": "too near zero to tell"}, "entropy_at_298_K_J_mol_K": -53.9, "parting": ["C–H 1.10 Å, order 0.95"], "forming": ["H–H 3.52 Å, order 0.00"], "charge_on_the_first_reactants_atoms_e": 0.0, "spin_on_them": 1.02}]}], "rates": {"°C": [100, 200, 300, 400], "log10_rate_constant_cm3_per_molecule_and_s": {"ωB97M-V": [-14.4, -13.6, -13.0, -12.5], "PW6B95-D3(BJ)": [-12.9, -12.4, -12.0, -11.7], "PBE0-D3(BJ)": [-12.4, -12.0, -11.7, -11.4], "r²SCAN-D4": [-10.5, -10.4, -10.3, -10.2], "range": [3.9, 3.2, 2.7, 2.3]}, "ωB97M-V_log10_chance_per_collision": [-5.7, -5.0, -4.4, -4.0], "ωB97M-V_limited_at_300_°C_by": "a saddle", "ωB97M-V_tunnelling_factor_at_the_highest_saddle": [4.6, 2.5, 1.9, 1.6]}, "run_times": ["search over shapes, conformers and spins, with the learned potential OrbMol-v2, 2 runs (28 to 29 atoms): 70 to 110 s each on 16 vCPUs (AMD EPYC, Intel Xeon).", "ωB97X-D3(BJ) relaxations and vibrations, and single points in four functionals, in PySCF, 2 runs (28 to 29 atoms): 5,651 to 11,018 s each on 16 vCPUs (AMD EPYC).", "ωB97X-D3(BJ) relaxations and vibrations, and single points in four functionals, in PySCF, 2 runs (1 to 2 atoms): 3 to 8 s each on 4 vCPUs (AMD EPYC).", "search over shapes, conformers and spins, with the learned potential OrbMol-v2 (2 atoms): 12 s on 4 vCPUs (Intel Xeon).", "search for a reaction's path, with the learned potential OrbMol-v2, 2 runs (30 atoms): 528 to 774 s each on 16 vCPUs (AMD EPYC, Intel Xeon).", "ωB97X-D3(BJ) saddle search and vibrations, and single points in four functionals, in PySCF (30 atoms): 8,105 s on 16 vCPUs (AMD EPYC).", "ωB97X-D3(BJ) relaxation of a complex, its vibrations, and single points in four functionals, in PySCF (30 atoms): 16,005 s on 16 vCPUs (AMD EPYC)."]}